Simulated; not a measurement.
{"reaction": "SiH3N(CH3)2 + SiH2I2 → SiH3I + SiH2IN(CH3)2", "what": "Exchange of ligands in the gas: N(CH3)2 on Si changes places with I on the Si of SiH2I2.", "about": "One reaction of two uncharged molecules in the gas. The first is a precursor for atomic layer or chemical vapour deposition, a fragment of one or the product of its earlier exchanges, and the other a co-reactant, etchant, by-product or radical that it may meet. Such reactions run where doses overlap, and are only analogues of those on a surface. The reaction was listed by rule, so the same pair may react faster in another way, and its molecules may never have been made. Each is taken as a monomer, though some, such as BH3 and many of Al's, dimerise. Formulas show which atoms are joined, and no multiple bonds.", "method": {"program": "PySCF 2.15.1, in Gaussian basis sets with density fitting. Elements beyond Kr have scalar-relativistic core potentials, and lighter ones no relativity.", "search": "The learned potential OrbMol-v2 searched each molecule's shapes, conformers and spins. It sought the path from random guesses with the bonds half made, and by drawing the free molecules together, and followed each saddle down on both sides. Isomers of one complex are taken to interconvert freely.", "structures": "The lowest few forms of each molecule and the lowest path's saddles were relaxed in ωB97X-D3(BJ), in def2-TZVP with def2-SVP on C and H. So were that path's intermediates, and the reactants' complex and the deepest one where the potential binds them by over 34 kJ/mol, in one whole spin. That functional also gave the harmonic vibrations (by finite differences), the dipoles, the Mayer bond orders and the Hirshfeld charges, whose free atoms are spherical, spin-restricted Hartree–Fock ones.", "energies": "Single points on those structures in def2-TZVPD, with no counterpoise correction. ωB97M-V is the main method, and each molecule has the spin that is lowest in it. Open shells are unrestricted, and so is a singlet saddle, pair's complex or molecule with a partly filled d shell, where ωB97X-D3(BJ) finds that lower. Those states were tested for stability only in that functional, from which the others start. The d⁰ molecules of Cr, Ru and Os were tested too, unless a doubt says otherwise, but are taken as open shells only where all four functionals prefer that by 8 kJ/mol or more, since exact exchange favours it. Other singlet molecules are restricted and untested. r²SCAN has no exact exchange, and usually puts barriers too low. Spin–orbit coupling is left out, but for the levels of free O, OH and halogen atoms, which are from separate first-order PBE0 runs in our DFT code.", "CCSD(T)": "On restricted Hartree–Fock orbitals with a frozen core, in def2-TZVPP, plus MP2's change on going to def2-QZVPP. It isn't extrapolated to a complete basis. Transition metals' outer s and p shells, and the d shells of Ga to Br and In to I, are correlated in these valence bases with no counterpoise correction, which overbinds their saddles and complexes (by up to 26 kJ/mol, or 39%, in a few tests in MP2).", "thermal_terms": "Ideal gases at 1 bar, of rigid rotors with unscaled harmonic vibrations, each in one conformer. The entropy of modes under about 100 cm⁻¹ is damped by Grimme's formula. All the methods share these terms.", "rates": "Transition-state theory from the free reactants over each saddle, with Eckart's tunnelling. That is in series with their meeting, as hard spheres 5 Å across, and with the products' parting, by detailed balance with such a meeting (or for a single product, with its falling apart at kT/h). They're forward rates, in the limit of high pressure, with any complex in a steady state. An error of 10 kJ/mol changes one eightfold at 300 °C. The shared entropies' error can be tenfold too, and isn't in the spread."}, "known_errors": ["Against measurements on small molecules, ωB97M-V missed three of our five marks. Its reaction enthalpies are off by 7 kJ/mol on average (8%) in 27 cases with no transition metal, which passed, and by 20 (24%) in 14 with one, which missed. Its 16 rates of abstraction are off threefold on average, which passed. Its 12 other rates are off twentyfold, and their changes between like cases by 106%, which missed. The worst are its only two of transition metals: Ti(NMe2)4 with NH3 is ten million times too slow, for no known reason, and Fe(CO)4 with H2, which changes spin, 20,000 times too fast. Its 20 activation energies are off by 7 kJ/mol (42%), which missed. In that order CCSD(T), which lacks that Ti case, is off by 6%, 16%, elevenfold, eightfold and 21%. Four more cases have no calculated rate. Nearly all the rates are of silanes and germanes, and none is of Mo, W, Ru, Rh or Ir, nor of an exchange between centres, a silylation, an addition to an oxo or a transfer of O.", "In 47 random cases with a rate, most of them small, a separate search from other random starts gave one over ten times higher in 1 (2%), by 300,000 times, and over ten times lower in 2.", "DFT refines only the potential's lowest saddle for a stage, unless that fails. "], "molecules": {"SiH3N(CH3)2": {"spin": "singlet", "reacting_bonds": ["Si–N 1.72 Å, order 1.11"], "charges_e": ["Si +0.34"], "dipole_D": 1.06, "symmetry_number": 1}, "SiH2I2": {"spin": "singlet", "reacting_bonds": ["Si–I 2.41 Å, order 1.18"], "charges_e": ["Si +0.24"], "dipole_D": 0.84, "symmetry_number": 2}, "SiH3I": {"spin": "singlet", "reacting_bonds": ["Si–I 2.42 Å, order 1.14"], "charges_e": ["Si +0.28"], "dipole_D": 1.18, "symmetry_number": 3}, "SiH2IN(CH3)2": {"spin": "singlet", "reacting_bonds": ["Si–N 1.70 Å, order 1.20"], "charges_e": ["Si +0.32"], "dipole_D": 2.3, "symmetry_number": 1}}, "reaction_enthalpy_at_298_K_kJ_mol": {"ωB97M-V": -24.1, "PW6B95-D3(BJ)": -22.0, "PBE0-D3(BJ)": -23.6, "r²SCAN-D4": -24.8, "CCSD(T)": -24.5, "range": "2.8 kJ/mol, 12% of their mean size", "signs": "agree"}, "of_which_zero_point_kJ_mol": 1.0, "reaction_entropy_at_298_K_J_mol_K": -10.6, "ωB97M-V_reaction_free_energy_at_1_bar_kJ_mol": {"100 °C": -20.0, "200 °C": -18.6, "300 °C": -17.3, "400 °C": -15.9}, "paths": [{"whole_spin": "singlet", "tries": 240, "path": "The lowest found. A lower one may exist.", "stages": [{"imaginary_mode_cm-1": "251i", "enthalpy_over_the_free_reactants_at_298_K_kJ_mol": {"ωB97M-V": 44.6, "PW6B95-D3(BJ)": 42.1, "PBE0-D3(BJ)": 37.5, "r²SCAN-D4": 46.9, "CCSD(T)": 44.8, "range": "9.4 kJ/mol, 22% of their mean size", "signs": "agree"}, "of_which_zero_point_kJ_mol": 10.8, "entropy_at_298_K_J_mol_K": -196.8, "parting": ["Si–N 1.98 Å, order 0.67", "Si–I 2.91 Å, order 0.42"], "forming": ["Si–I 2.76 Å, order 0.62", "Si–N 1.85 Å, order 0.80"], "charge_on_the_first_reactants_atoms_e": 0.16, "structure_Å": "C 0.00 0.00 0.00; H 0.59 0.14 0.92; H 0.61 -0.51 -0.76; H -0.32 0.98 -0.38; N -1.21 -0.82 0.29; C -2.07 -0.10 1.28; H -2.48 0.80 0.80; H -2.89 -0.75 1.59; H -1.48 0.18 2.16; Si -2.28 -0.94 -1.37; H -2.63 0.50 -1.12; H -2.18 -0.84 -2.84; H -3.41 -1.76 -0.89; I -0.63 -3.08 -1.91; Si -0.67 -2.47 0.94; H -1.79 -3.41 0.91; H 0.74 -2.76 0.68; I -0.41 -2.12 3.40"}]}], "rates": {"°C": [100, 200, 300, 400], "log10_rate_constant_cm3_per_molecule_and_s": {"ωB97M-V": [-23.0, -21.5, -20.5, -19.8], "PW6B95-D3(BJ)": [-22.6, -21.2, -20.3, -19.6], "PBE0-D3(BJ)": [-21.9, -20.7, -19.8, -19.2], "r²SCAN-D4": [-23.3, -21.7, -20.7, -19.9], "CCSD(T)": [-23.0, -21.5, -20.5, -19.8], "range": [1.4, 1.0, 0.9, 0.7]}, "ωB97M-V_log10_chance_per_collision": [-13.4, -12.0, -11.0, -10.3], "ωB97M-V_limited_at_300_°C_by": "a saddle", "ωB97M-V_tunnelling_factor_at_the_highest_saddle": [1.0, 1.0, 1.0, 1.0]}, "run_times": ["search over shapes, conformers and spins, with the learned potential OrbMol-v2, 4 runs (5 to 13 atoms): 13 to 38 s each on 4 vCPUs (AMD EPYC).", "ωB97X-D3(BJ) relaxations and vibrations, and single points in four functionals, in PySCF, 3 runs (5 to 13 atoms): 50 to 245 s each on 4 vCPUs (AMD EPYC).", "ωB97X-D3(BJ) relaxations and vibrations, and single points in four functionals, in PySCF (13 atoms): 322 s on 8 vCPUs (AMD EPYC).", "search for a reaction's path, with the learned potential OrbMol-v2, 2 runs (18 atoms): 796 to 869 s each on 16 vCPUs (AMD EPYC).", "ωB97X-D3(BJ) saddle search and vibrations, and single points in four functionals, in PySCF (18 atoms): 1,786 s on 8 vCPUs (AMD EPYC).", "CCSD(T) in a triple-zeta basis, and MP2 in that and a quadruple-zeta one, in PySCF (18 atoms): 4,664 s on 32 vCPUs (Intel Xeon).", "CCSD(T) in a triple-zeta basis, and MP2 in that and a quadruple-zeta one, in PySCF, 2 runs (5 to 13 atoms): 122 to 349 s each on 8 vCPUs (AMD EPYC).", "CCSD(T) in a triple-zeta basis, and MP2 in that and a quadruple-zeta one, in PySCF (5 atoms): 39 s on 4 vCPUs (AMD EPYC).", "CCSD(T) in a triple-zeta basis, and MP2 in that and a quadruple-zeta one, in PySCF (13 atoms): 914 s on 16 vCPUs (Intel Xeon)."]}